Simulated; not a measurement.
{"title": "B dissolved in Os, between its sites and at its vacancies", "series": ["B in elemental metals, at vacancies", "B in elemental metals, between the sites", "Light impurities in Os, at vacancies", "Light impurities in Os, between the sites"], "method": "Plane-wave PAW DFT in VASP 6.6.1, in a neutral periodic cell of the ideal crystal, of fixed size, with no spin–orbit coupling. The supercells have no spin, though PBEsol tested the guest's main structures for a moment. The learned potentials PET-OMat-S 1.0 and PET-MAD-S 1.6 proposed structures and shaped the optimiser's steps, and give none of the values. r²SCAN relaxed them with quicker settings: a coarse 3×3×2 k-mesh, a smearing of 0.2 eV, a cutoff of 400 eV, and softer PAW datasets, some with fewer semicore shells. Those also gave the guest's force constants, by central differences with the host held still. Its final energies are single points at 500 eV, with the recommended or harder datasets, on a 5×5×5 mesh in the coarse mesh's density (Harris's energy), extrapolated from a smearing of 0.1 eV to none. For those each structure was given any symmetry that it had within 0.1 Å, and stretched to those datasets' lattice, which was relaxed at 800 eV. r²SCAN+rVV10, PBEsol and RPBE gave single points at those structures on the coarse mesh, stretched to each one's own lattice (for r²SCAN+rVV10 only to first order, by the pressure), and take r²SCAN's correction for the mesh and its force constants. Each relaxed its own gases and elements.", "search": "Each potential relaxed the guest from starts all over the crystal and within 2.8 Å of each vacancy, and shook the lowest forms. r²SCAN screened the unlike low ones by single points, and relaxed the likeliest. A lower form can be missed, and the guest meets no other defect or guest. Twenty random cases were searched again, harder and from another seed but with the same potentials. They gave no lower interstitial, and one trap that was 0.04 eV lower. ", "definitions": "A solution energy is that of putting one guest atom in the crystal, in the lowest form found, and is positive where that costs energy. It's static unless it has the zero-point energies, of the guest and the gas alone. At a vacancy the guest may take the empty site or lie beside it, and the removed atom joins the host. A binding energy is that gained when an interstitial guest meets a vacancy that is already there. A solubility is the guests per host atom in equilibrium with 1 bar of each named gas, for an ideal gas and guests that don't meet. Above about −2 it only says how far the guest's activity must fall for the solution to be dilute, and any compound that the guest forms with the host would cap it. Values at a temperature count the guest's own harmonic vibrations and its equivalent places, but not the host's vibrations, expansion, melting or changes of phase, which can be worth a decade or two. A relaxation volume is the defect's swelling of the crystal at a fixed shape: the rise in the cell's pressure times its volume, over the bulk modulus for an even scaling of the perfect crystal. A free crystal's can differ much where the crystal is anisotropic or its atoms shift under pressure, and a small one even in sign. The strain energy is roughly what the even swelling would release, and hasn't been taken off.", "known_errors": "The main method was set against measurements of B, C, N or O in metals, few of which are the metals of chips: 4 heats of solution were off by 35% on average (0.32 eV, at worst 0.76, and 1 too high), and their changes between hosts by 29%, with the right sign in 3 of the 3 large ones; 3 heats of solution under −2 eV were off by 3% on average (0.18 eV, at worst 0.25, and 2 too high), and their changes between hosts by 15%, with the right sign in 2 of the 2 large ones; 3 solubilities were off by 1.6 decades on average (at worst 1.6, and 1 too high). That missed our marks for the heats of solution. Any other quantity here is unchecked. In tests, a still finer mesh moved solution and binding energies by up to 0.07 eV (6%) in eight cases, harder datasets at 600 eV by up to 0.04 eV (1%) in six, and a self-consistent density moved five solution energies by up to 0.03 eV (1%). Seventeen metals' vacancies were within 3% of a second program's. The fine mesh's own correction can be 0.6 eV (20 to 60%), so the other methods, which borrow it, aren't wholly independent. The cell's size wasn't tested. Relaxation volumes come from the coarse mesh, and were up to 12% off for five interstitials, and probably about 20% for copper's vacancy, though one doubtful test gave 50%.", "host": {"name": "Os", "structure": "hexagonal close-packed", "space_group": "P6_3/mmc (194)", "r²SCAN lattice constants, Å": [2.74, 2.74, 4.322], "r²SCAN bulk modulus, under a uniform stretch with no relaxation, GPa": 436, "supercell": "96 sites, about 11 Å or more from their images"}, "forms": {"as an interstitial": {"solution energy, eV": {"from α-rhombohedral B": {"static": {"r²SCAN": 2.08, "r²SCAN+rVV10": 2.12, "PBEsol": 2.1, "RPBE": 1.92}}, "from B₂H₆, leaving H₂": {"static": {"r²SCAN": 2.21, "r²SCAN+rVV10": 2.16, "PBEsol": 2.15, "RPBE": 2.06}, "with zero-point energies": {"r²SCAN": 1.91, "r²SCAN+rVV10": 1.86, "PBEsol": 1.86, "RPBE": 1.77}}}, "agreement": "r²SCAN, r²SCAN+rVV10, PBEsol and RPBE put the static solution energy from α-rhombohedral B from 1.92 to 2.12 eV, a spread of 10% of r²SCAN's value.", "log₁₀ of the solubility in this form": {"under B₂H₆ and H₂": {"100 °C": {"r²SCAN": -22.6, "r²SCAN+rVV10": -21.9, "PBEsol": -21.9, "RPBE": -20.7}, "400 °C": {"r²SCAN": -10.3, "r²SCAN+rVV10": -10.0, "PBEsol": -10.0, "RPBE": -9.3}, "800 °C": {"r²SCAN": -4.6, "r²SCAN+rVV10": -4.3, "PBEsol": -4.4, "RPBE": -3.9}}}, "r²SCAN's lowest form": {"form": "The guest lies 1.92 Å from the nearest site, which is one of Os.", "guest's nearest atoms' distances, Å": {"Os": [2.04, 2.04, 2.04, 2.04, 2.04, 2.04]}, "guest's Bader charge, e": -0.11, "guest's Bader volume, Å³": 5.3, "quanta of the guest's vibrations, meV": [89, 98, 98], "relaxation volume, Å³": 8.6, "strain energy of the fixed cell, eV": 0.08, "atoms around the guest (x y z from it, Å)": "Os 0.00 1.70 -1.13; Os -1.47 -0.85 -1.13; Os 1.47 -0.85 -1.13; Os -1.47 0.85 1.13; Os 1.47 0.85 1.13; Os 0.00 -1.70 1.13; Os -2.76 1.60 -1.10; Os 2.76 1.60 -1.10; Os 0.00 -3.19 -1.10; Os 0.00 3.19 1.10; Os 2.76 -1.60 1.10; Os -2.76 -1.60 1.10"}}, "at a vacancy": {"lone vacancy's formation energy, eV": {"r²SCAN": 3.33, "r²SCAN+rVV10": 3.5, "PBEsol": 3.55, "RPBE": 3.13}, "solution energy, with the making of the vacancy, eV": {"from α-rhombohedral B": {"static": {"r²SCAN": 2.96, "r²SCAN+rVV10": 3.05, "PBEsol": 2.98, "RPBE": 2.77}}, "from B₂H₆, leaving H₂": {"static": {"r²SCAN": 3.09, "r²SCAN+rVV10": 3.09, "PBEsol": 3.04, "RPBE": 2.91}, "with zero-point energies": {"r²SCAN": 2.72, "r²SCAN+rVV10": 2.72, "PBEsol": 2.68, "RPBE": 2.55}}}, "binding energy, eV": {"static": {"r²SCAN": 2.45, "r²SCAN+rVV10": 2.57, "PBEsol": 2.66, "RPBE": 2.27}, "with zero-point energies": {"r²SCAN": 2.52, "r²SCAN+rVV10": 2.64, "PBEsol": 2.73, "RPBE": 2.34}}, "agreement": "r²SCAN, r²SCAN+rVV10, PBEsol and RPBE put the static binding energy from 2.27 to 2.66 eV, a spread of 16% of r²SCAN's value.", "log₁₀ of the vacancies per host atom that would trap half of the guests": {"100 °C": {"r²SCAN": -35.1, "r²SCAN+rVV10": -36.8, "PBEsol": -37.9, "RPBE": -32.7}, "400 °C": {"r²SCAN": -20.1, "r²SCAN+rVV10": -21.1, "PBEsol": -21.7, "RPBE": -18.8}, "800 °C": {"r²SCAN": -13.2, "r²SCAN+rVV10": -13.8, "PBEsol": -14.2, "RPBE": -12.4}}, "log₁₀ of the solubility in this form, with vacancies in equilibrium": {"under B₂H₆ and H₂": {"100 °C": {"r²SCAN": -32.4, "r²SCAN+rVV10": -32.4, "PBEsol": -31.9, "RPBE": -30.2}, "400 °C": {"r²SCAN": -15.1, "r²SCAN+rVV10": -15.1, "PBEsol": -14.8, "RPBE": -13.9}, "800 °C": {"r²SCAN": -7.0, "r²SCAN+rVV10": -7.0, "PBEsol": -6.8, "RPBE": -6.2}}}, "in r²SCAN": {"form": "The guest lies 0.88 Å from the nearest site, which is one of Os. Site with no atom of its own within 0.7 Å: Os (0.9 Å from the guest).", "guest's nearest atoms' distances, Å": {"Os": [2.18, 2.18, 2.19, 2.19]}, "guest's Bader charge, e": 0.07, "guest's Bader volume, Å³": 8.2, "quanta of the guest's vibrations, meV": [38, 52, 54], "relaxation volume, Å³": -1.5, "strain energy of the fixed cell, eV": 0.0, "atoms around the guest (x y z from it, Å)": "Os 2.10 -0.38 0.45; Os 0.72 2.01 0.45; Os 0.71 -1.17 -1.71; Os -0.66 1.20 -1.71; Os -2.02 -1.16 -1.72; Os -2.05 2.00 0.44; Os 0.71 -2.78 0.44; Os 0.68 -1.16 2.60; Os -0.66 1.17 2.60; Os 2.09 1.21 -1.72; Os -3.40 -0.38 0.45; Os -2.03 -2.76 0.45; Os -2.01 -1.16 2.61"}}}, "run_times": ["a perfect crystal, relaxed in r²SCAN in VASP, 4 runs (2 to 12 atoms): 108 to 417 s each on 32 vCPUs (AMD EPYC, Intel Xeon).", "a perfect crystal, relaxed in PBEsol in VASP, 3 runs (2 to 12 atoms): 69 to 209 s each on 32 vCPUs (AMD EPYC, Intel Xeon).", "a perfect crystal, relaxed in RPBE in VASP, 3 runs (2 to 12 atoms): 114 to 324 s each on 32 vCPUs (AMD EPYC).", "a perfect crystal, relaxed in r²SCAN+rVV10 in VASP, 3 runs (2 to 12 atoms): 134 to 400 s each on 32 vCPUs (AMD EPYC, Intel Xeon).", "a reference gas, relaxed in r²SCAN in VASP, with its vibrations, 2 runs (2 to 8 atoms): 197 to 926 s each on 16 vCPUs (AMD EPYC).", "a reference gas, relaxed in PBEsol in VASP, with its vibrations, 2 runs (2 to 8 atoms): 195 to 347 s each on 16 vCPUs (AMD EPYC).", "a reference gas, relaxed in RPBE in VASP, with its vibrations, 2 runs (2 to 8 atoms): 90 to 338 s each on 16 vCPUs (AMD EPYC).", "a reference gas, relaxed in r²SCAN+rVV10 in VASP, with its vibrations, 2 runs (2 to 8 atoms): 550 to 2,376 s each on 16 vCPUs (AMD EPYC).", "single points in r²SCAN and r²SCAN+rVV10 in VASP, with Bader charges by critic2, and r²SCAN's levels on the fine mesh, 6 runs (95 to 97 atoms): 2,181 to 4,927 s each on 32 vCPUs (AMD EPYC, Intel Xeon).", "a PBEsol single point in VASP, on the coarse mesh, 6 runs (95 to 97 atoms): 780 to 1,777 s each on 16 vCPUs (AMD EPYC, Intel Xeon).", "a RPBE single point in VASP, on the coarse mesh, 6 runs (95 to 97 atoms): 1,015 to 1,489 s each on 16 vCPUs (AMD EPYC, Intel Xeon).", "a search for forms and paths with the learned potential PET-OMat-S 1.0, which only proposes structures (97 atoms): 193 s on 8 vCPUs (Intel Xeon).", "a search for forms and paths with the learned potential PET-MAD-S 1.6, which only proposes structures (97 atoms): 380 s on 8 vCPUs (Intel Xeon).", "the choice of the next runs, with any further paths from the learned potential PET-OMat-S 1.0, 6 runs: 1 to 2 s each on 4 vCPUs (AMD EPYC, Intel Xeon).", "a r²SCAN single point in VASP, to screen a proposed structure, 11 runs (96 to 97 atoms): 1,045 to 2,500 s each on 16 vCPUs (AMD EPYC, Intel Xeon).", "a r²SCAN relaxation in VASP, with the guest's force constants, 3 runs (96 to 97 atoms): 3,153 to 7,374 s each on 32 vCPUs (AMD EPYC).", "a r²SCAN search for a saddle in VASP, with the guest's force constants and a descent to its ends, 4 runs (97 atoms): 6,901 to 42,189 s each on 32 vCPUs (AMD EPYC, Intel Xeon).", "PBEsol single points in VASP, with and without spin, 3 runs (96 to 97 atoms): 2,619 to 3,552 s each on 16 vCPUs (AMD EPYC).", "a search for single sites' forms with the learned potential PET-MAD-S 1.6, which only proposes structures (95 atoms): 138 s on 4 vCPUs (Intel Xeon).", "a search for single sites' forms with the learned potential PET-OMat-S 1.0, which only proposes structures (95 atoms): 86 s on 4 vCPUs (Intel Xeon).", "a r²SCAN relaxation in VASP (95 atoms): 1,424 s on 32 vCPUs (Intel Xeon).", "a search for the guest's forms at a vacancy with the learned potential PET-OMat-S 1.0, which only proposes structures (96 atoms): 99 s on 8 vCPUs (Intel Xeon).", "a search for the guest's forms at a vacancy with the learned potential PET-MAD-S 1.6, which only proposes structures (96 atoms): 225 s on 8 vCPUs (Intel Xeon)."]}